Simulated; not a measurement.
{"material": "Fm-3m CdO(100) on P6₃/mmc MoS₂(0001)", "family": "junctions of semiconductors and insulators", "design": {"substrate": "MoS2", "film": "CdO", "fit": 1}, "method": "One abrupt interface between two stoichiometric slabs in vacuum, at 0 K, with the film strained to the substrate. Indices are on the axes of each space group's standard setting. Each crystal was relaxed beforehand in r²SCAN+rVV10 in VASP. The learned potential PET-MAD ranked its faces and endings, and with D3 chose the arrangement, and but for magnetic metals and some other magnets set the film's thinning and inner displacements and each slab's far face, which DFT holds as they are. r²SCAN+rVV10 in our DFT code (PAW, 480 eV, dipole correction) relaxed up to 6 Å on each side of the interface, and the same atoms of each slab alone, for up to three pairs of endings. The values are those of the pair with the highest work of separation less the cost of its two cuts, which is the potential's less what the bare slabs gain in DFT. Band edges are those of the unstrained bulk crystals in HSE06, plus any spin–orbit shift from r²SCAN in VASP, lined up by the atoms' potentials in each slab's middle, and followed to the interface along any field there.", "check_against_measurements": {"summary": "The valence offsets were compared with published measurements on 103 pairs, whatever face was measured, and the conduction offsets on 40, many of them derived from measured gaps. They were 0.91 and 0.93 eV off (root mean square). Half of the valence offsets were within 0.38 eV, but 19 missed by over 1 eV, and the worst by 3.9 eV. Sorted afterwards, those with a face that is said to be made neutral by a partly filled plane, or with a warning of a field, did no better than predicting no change, and those with a gap of over 6 eV were about 1.2 eV off. The work and the dipole are unchecked. About a fifth of the library was added after this comparison: most of its magnets, ordered alloys and semimetals, every crystal of over 24 atoms, and those with Pr, Nd or a noble gas.", "properties": {"valence offset": {"bar": "missed, with a mean error in a change of 0.92 eV, against a bar of 0.35 and 1.76 for predicting no change", "least_change_taken_as_resolved": "0.95 eV"}, "conduction offset": {"bar": "missed, with a mean error in a change of 0.70 eV, against a bar of 0.35 and 1.42 for predicting no change", "least_change_taken_as_resolved": "0.95 eV"}}}, "known_limit": "Our DFT code often warns that a k-mesh, which is shifted off Γ, lacks the crystal's symmetry. For 107 bulk crystals with that warning, the HSE06 gaps were within 0.1 eV of VASP's. Its effect on the slabs is untested.", "warnings": ["Nothing tests how far the two crystals would react in time, or whether this interface could be grown. Other faces, endings or oxygen contents can give very different values."], "caution": "Some of these results are doubtful; see the notes after them.", "substrate": {"formula": "MoS2", "space_group": "P6_3/mmc", "lattice_lengths_A": [3.175, 3.175, 12.402], "face": "(0001)", "cells_in_the_ending": 1, "outer_planes_before_relaxing": "S, Mo at 1.6 Å", "on_the_relaxed_bare_face": "each element's outermost atom lies at a depth of 0.0 Å for S and 1.6 Å for Mo", "hse06_gap_eV": 1.45, "r2scan_rvv10_gap_without_spin_orbit_coupling_eV": 1.01, "spin_orbit_coupling_included": true, "bare_ionisation_energy_eV": 5.73, "bare_electron_affinity_eV": 4.29}, "film": {"formula": "CdO", "space_group": "Fm-3m", "lattice_lengths_A": [4.706, 4.706, 4.706], "face": "(100)", "cells_in_the_ending": 1, "outer_planes_before_relaxing": "CdO, CdO at 2.4 Å", "on_the_relaxed_bare_face": "each element's outermost atom lies at a depth of 0.0 Å for O and 0.0 Å for Cd", "note": "The lattice lengths are the unstrained crystal's, and the bare levels the strained film's.", "hse06_gap_eV": 0.88, "r2scan_rvv10_gap_without_spin_orbit_coupling_eV": 0.06, "spin_orbit_coupling_included": true, "bare_ionisation_energy_eV": 5.71, "bare_electron_affinity_eV": 4.83}, "fit": "5 cells of CdO(100) on 6 of MoS₂(0001), with [011] along [11-20], in 52.4 Å² and 172 atoms; the film is strained by −0.8% and −4.6% in the plane and +3.1% along its normal", "values": {"valence_offset_eV": 0.02, "conduction_offset_eV": -0.55, "work_of_separation_J_per_m2": 0.53, "shortest_distance_across_A": 3.01, "interface_dipole_eV": -0.0, "alignment": "between types I and II, as the two valence edges are nearly level"}, "standard_errors": {}, "definitions": {"valence_offset_eV": "The film's valence edge less the substrate's.", "conduction_offset_eV": "The film's conduction edge less the substrate's.", "work_of_separation_J_per_m2": "The energy to part the interface into two relaxed slabs, with the film still strained.", "shortest_distance_across_A": "The shortest distance between an atom of the substrate and one of the film.", "interface_dipole_eV": "How far joining raises the film's levels against the substrate's, from where a common vacuum level puts them."}, "search": ["the learned potential PET-MAD, with D3's dispersion, relaxed 32 placings, and has a work of separation of 0.55 J/m² for this one", "MoS₂ ends, before relaxing and in one cell of its face, in S, Mo at 1.6 Å", "CdO ends, before relaxing and in one cell of its face, in CdO, CdO at 2.4 Å"], "other_endings": [], "bonding": "shortest distance across 3.01 Å (Cd–S, the film's atom first); contacts within 1.17 times their covalent radii and 0.7 Å of both atoms' shortest: none", "structure": {"cell_A": [[3.175, 0.0, 0.0], [0.0, 16.497, 0.0], [0.0, 0.0, 60.48]], "symbols": "S Mo S S Mo S S Mo S S Mo S S Mo S S Mo S S Mo S S Mo S S Mo S S Mo S S Mo S S Mo S S Mo S S Mo S S Mo S S Mo S S Mo S S Mo S S Mo S S Mo S S Mo S S Mo S S Mo S S Mo S Cd O Cd O Cd O Cd O Cd O Cd O Cd O Cd O Cd O Cd O Cd O Cd O Cd O Cd O Cd O Cd O Cd O Cd O Cd O Cd O Cd O Cd O Cd O Cd O Cd O Cd O Cd O Cd O Cd O Cd O Cd O Cd O Cd O Cd O Cd O Cd O Cd O Cd O Cd O Cd O Cd O Cd O Cd O Cd O Cd O Cd O Cd O Cd O Cd O Cd O", "substrate_atoms": 72, "positions_from_the_learned_potential_A": [[1.59, 0.92, 7.08], [3.17, 1.83, 8.64], [1.59, 0.92, 10.19], [3.17, 1.83, 13.24], [1.59, 0.92, 14.8], [3.17, 1.83, 16.35], [1.59, 0.92, 19.44], [3.17, 1.83, 21.0], [1.59, 0.92, 22.56], [3.17, 1.83, 25.55], [1.58, 0.94, 27.13], [3.16, 1.88, 28.66], [3.17, 3.67, 7.08], [1.59, 4.58, 8.64], [3.17, 3.67, 10.19], [1.59, 4.58, 13.24], [-0.0, 3.67, 14.8], [1.59, 4.58, 16.35], [-0.0, 3.67, 19.44], [1.59, 4.58, 21.0], [-0.0, 3.67, 22.56], [1.56, 4.6, 25.52], [3.14, 3.69, 27.08], [1.56, 4.58, 28.65], [1.59, 6.42, 7.08], [3.17, 7.33, 8.64], [1.59, 6.42, 10.19], [-0.0, 7.33, 13.24], [1.59, 6.42, 14.8], [-0.0, 7.33, 16.35], [1.59, 6.42, 19.44], [-0.0, 7.33, 21.0], [1.59, 6.42, 22.56], [3.15, 7.34, 25.55], [1.56, 6.42, 27.1], [3.14, 7.32, 28.67], [3.17, 9.17, 7.08], [1.59, 10.08, 8.64], [3.17, 9.17, 10.19], [1.59, 10.08, 13.24], [-0.0, 9.16, 14.8], [1.59, 10.08, 16.35], [-0.0, 9.16, 19.44], [1.59, 10.08, 21.0], [-0.0, 9.16, 22.56], [1.57, 10.1, 25.59], [3.16, 9.15, 27.15], [1.57, 10.05, 28.71], [1.59, 11.92, 7.08], [3.17, 12.83, 8.64], [1.59, 11.92, 10.19], [3.17, 12.83, 13.24], [1.59, 11.91, 14.8], [3.17, 12.83, 16.35], [1.59, 11.91, 19.44], [3.17, 12.83, 21.0], [1.59, 11.91, 22.56], [3.16, 12.83, 25.62], [1.57, 11.92, 27.18], [3.15, 12.86, 28.71], [3.17, 14.66, 7.08], [1.59, 15.58, 8.64], [3.17, 14.67, 10.19], [1.59, 15.58, 13.24], [-0.0, 14.66, 14.8], [1.59, 15.58, 16.35], [-0.0, 14.66, 19.44], [1.59, 15.58, 21.0], [-0.0, 14.66, 22.56], [1.58, 15.59, 25.61], [3.17, 14.68, 27.15], [1.59, 15.62, 28.69], [0.44, 1.33, 53.4], [2.02, 2.98, 53.39], [2.02, 2.98, 51.01], [0.44, 1.33, 51.0], [0.44, 1.33, 48.61], [2.02, 2.98, 48.61], [2.02, 2.98, 46.18], [0.44, 1.33, 46.18], [0.44, 1.33, 43.75], [2.02, 2.98, 43.75], [2.02, 2.98, 41.33], [0.44, 1.33, 41.33], [0.44, 1.33, 38.9], [2.02, 2.98, 38.9], [2.02, 2.98, 36.47], [0.44, 1.33, 36.47], [0.44, 1.34, 34.07], [2.02, 2.99, 34.08], [2.02, 2.98, 31.67], [0.45, 1.32, 31.72], [0.44, 14.52, 53.4], [2.02, 16.17, 53.39], [2.02, 16.18, 51.01], [0.44, 14.53, 51.0], [0.44, 14.53, 48.61], [2.02, 16.18, 48.61], [2.02, 16.18, 46.18], [0.44, 14.53, 46.18], [0.44, 14.53, 43.75], [2.02, 16.18, 43.75], [2.02, 16.18, 41.33], [0.44, 14.53, 41.33], [0.44, 14.53, 38.9], [2.02, 16.18, 38.9], [2.02, 16.18, 36.47], [0.44, 14.53, 36.47], [0.43, 14.53, 34.06], [2.03, 16.18, 34.09], [2.03, 16.16, 31.66], [0.44, 14.52, 31.7], [0.44, 11.22, 53.4], [2.02, 12.87, 53.39], [2.02, 12.88, 51.01], [0.44, 11.23, 51.0], [0.44, 11.23, 48.61], [2.02, 12.88, 48.61], [2.02, 12.88, 46.18], [0.44, 11.23, 46.18], [0.44, 11.23, 43.75], [2.02, 12.88, 43.75], [2.02, 12.88, 41.33], [0.44, 11.23, 41.33], [0.44, 11.23, 38.9], [2.02, 12.88, 38.9], [2.02, 12.88, 36.47], [0.44, 11.23, 36.47], [0.44, 11.22, 34.07], [2.03, 12.87, 34.1], [2.02, 12.87, 31.68], [0.43, 11.22, 31.73], [0.44, 7.93, 53.4], [2.02, 9.57, 53.39], [2.02, 9.58, 51.01], [0.44, 7.93, 51.0], [0.44, 7.93, 48.61], [2.02, 9.58, 48.61], [2.02, 9.58, 46.18], [0.44, 7.93, 46.18], [0.44, 7.93, 43.75], [2.02, 9.58, 43.75], [2.02, 9.58, 41.33], [0.44, 7.93, 41.33], [0.44, 7.93, 38.9], [2.02, 9.58, 38.9], [2.02, 9.58, 36.47], [0.44, 7.93, 36.47], [0.44, 7.92, 34.07], [2.03, 9.57, 34.08], [2.04, 9.58, 31.67], [0.47, 7.93, 31.73], [0.44, 4.63, 53.4], [2.02, 6.28, 53.39], [2.02, 6.28, 51.01], [0.44, 4.63, 51.0], [0.44, 4.63, 48.61], [2.02, 6.28, 48.61], [2.02, 6.28, 46.18], [0.44, 4.63, 46.18], [0.44, 4.63, 43.75], [2.02, 6.28, 43.75], [2.02, 6.28, 41.33], [0.44, 4.63, 41.33], [0.44, 4.63, 38.9], [2.02, 6.28, 38.9], [2.02, 6.28, 36.47], [0.44, 4.63, 36.47], [0.44, 4.63, 34.07], [2.02, 6.27, 34.08], [2.03, 6.28, 31.68], [0.42, 4.63, 31.71]], "relaxed_positions_A": [[1.59, 0.92, 7.08], [3.17, 1.83, 8.64], [1.59, 0.92, 10.19], [3.17, 1.83, 13.24], [1.59, 0.92, 14.8], [3.17, 1.83, 16.35], [1.59, 0.92, 19.44], [3.17, 1.83, 21.0], [1.59, 0.92, 22.56], [3.15, 1.83, 25.6], [1.57, 0.93, 27.17], [3.15, 1.87, 28.71], [3.17, 3.67, 7.08], [1.59, 4.58, 8.64], [3.17, 3.67, 10.19], [1.59, 4.58, 13.24], [0.0, 3.67, 14.8], [1.59, 4.58, 16.35], [0.0, 3.67, 19.44], [1.59, 4.58, 21.0], [0.0, 3.67, 22.56], [1.57, 4.6, 25.58], [3.16, 3.68, 27.13], [1.57, 4.58, 28.69], [1.59, 6.42, 7.08], [3.17, 7.33, 8.64], [1.59, 6.42, 10.19], [0.0, 7.33, 13.24], [1.59, 6.42, 14.8], [0.0, 7.33, 16.35], [1.59, 6.42, 19.44], [0.0, 7.33, 21.0], [1.59, 6.42, 22.56], [3.15, 7.36, 25.61], [1.56, 6.42, 27.15], [3.15, 7.31, 28.72], [3.17, 9.17, 7.08], [1.59, 10.08, 8.64], [3.17, 9.17, 10.19], [1.59, 10.08, 13.24], [0.0, 9.16, 14.8], [1.59, 10.08, 16.35], [0.0, 9.16, 19.44], [1.59, 10.08, 21.0], [0.0, 9.16, 22.56], [1.57, 10.1, 25.66], [3.16, 9.16, 27.2], [1.57, 10.06, 28.76], [1.59, 11.92, 7.08], [3.17, 12.83, 8.64], [1.59, 11.92, 10.19], [3.17, 12.83, 13.24], [1.59, 11.91, 14.8], [3.17, 12.83, 16.35], [1.59, 11.91, 19.44], [3.17, 12.83, 21.0], [1.59, 11.91, 22.56], [3.15, 12.83, 25.67], [1.57, 11.92, 27.23], [3.15, 12.85, 28.78], [3.17, 14.66, 7.08], [1.59, 15.58, 8.64], [3.17, 14.67, 10.19], [1.59, 15.58, 13.24], [0.0, 14.66, 14.8], [1.59, 15.58, 16.35], [0.0, 14.66, 19.44], [1.59, 15.58, 21.0], [0.0, 14.66, 22.56], [1.57, 15.57, 25.65], [3.16, 14.68, 27.22], [1.57, 15.62, 28.76], [0.45, 1.32, 53.41], [2.03, 2.97, 53.41], [2.03, 2.98, 51.02], [0.45, 1.33, 51.01], [0.45, 1.33, 48.62], [2.03, 2.98, 48.62], [2.03, 2.98, 46.19], [0.45, 1.33, 46.19], [0.45, 1.33, 43.77], [2.03, 2.98, 43.77], [2.03, 2.98, 41.34], [0.45, 1.33, 41.34], [0.45, 1.33, 38.91], [2.03, 2.98, 38.91], [2.03, 2.98, 36.49], [0.45, 1.33, 36.49], [0.45, 1.33, 34.09], [2.03, 2.98, 34.08], [2.03, 2.98, 31.69], [0.47, 1.32, 31.72], [0.45, 14.52, 53.41], [2.03, 16.17, 53.41], [2.03, 16.17, 51.02], [0.45, 14.52, 51.01], [0.45, 14.52, 48.62], [2.03, 16.17, 48.62], [2.03, 16.17, 46.19], [0.45, 14.52, 46.19], [0.45, 14.52, 43.77], [2.03, 16.17, 43.77], [2.03, 16.17, 41.34], [0.45, 14.52, 41.34], [0.45, 14.52, 38.91], [2.03, 16.17, 38.91], [2.03, 16.17, 36.49], [0.45, 14.52, 36.49], [0.45, 14.52, 34.09], [2.04, 16.17, 34.09], [2.05, 16.17, 31.7], [0.44, 14.52, 31.71], [0.45, 11.22, 53.41], [2.03, 12.87, 53.41], [2.03, 12.87, 51.02], [0.45, 11.22, 51.01], [0.45, 11.22, 48.62], [2.03, 12.87, 48.62], [2.03, 12.87, 46.19], [0.45, 11.22, 46.19], [0.45, 11.22, 43.77], [2.03, 12.87, 43.77], [2.03, 12.87, 41.34], [0.45, 11.22, 41.34], [0.45, 11.22, 38.91], [2.03, 12.87, 38.91], [2.03, 12.87, 36.49], [0.45, 11.22, 36.49], [0.45, 11.23, 34.08], [2.03, 12.87, 34.09], [2.03, 12.87, 31.7], [0.44, 11.23, 31.7], [0.45, 7.92, 53.41], [2.03, 9.57, 53.41], [2.03, 9.57, 51.02], [0.45, 7.92, 51.01], [0.45, 7.92, 48.62], [2.03, 9.57, 48.62], [2.03, 9.57, 46.19], [0.45, 7.92, 46.19], [0.45, 7.92, 43.77], [2.03, 9.57, 43.77], [2.03, 9.57, 41.34], [0.45, 7.92, 41.34], [0.45, 7.92, 38.91], [2.03, 9.57, 38.91], [2.03, 9.57, 36.49], [0.45, 7.92, 36.49], [0.45, 7.93, 34.09], [2.04, 9.58, 34.09], [2.05, 9.58, 31.7], [0.47, 7.93, 31.72], [0.45, 4.62, 53.41], [2.03, 6.27, 53.41], [2.03, 6.27, 51.02], [0.45, 4.63, 51.01], [0.45, 4.63, 48.62], [2.03, 6.28, 48.62], [2.03, 6.28, 46.19], [0.45, 4.63, 46.19], [0.45, 4.63, 43.77], [2.03, 6.28, 43.77], [2.03, 6.28, 41.34], [0.45, 4.63, 41.34], [0.45, 4.63, 38.91], [2.03, 6.28, 38.91], [2.03, 6.28, 36.49], [0.45, 4.63, 36.49], [0.45, 4.63, 34.09], [2.03, 6.27, 34.08], [2.03, 6.28, 31.7], [0.42, 4.63, 31.69]], "largest_force_eV_per_A": 0.037}, "notes_on_the_results": {"warnings": ["r²SCAN all but closes CdO's gap, so its edges are less sure."]}, "run_times": ["structure search with the learned potential PET-MAD and D3 (172 atoms): 150 s on 16 vCPUs (AMD EPYC).", "r²SCAN+rVV10 potentials and edges of a bulk crystal in our DFT code, 2 runs (2 to 6 atoms): 5 to 6 s each on 16 vCPUs (AMD EPYC, Intel Xeon).", "HSE06 band edges of a bulk crystal in our DFT code, 2 runs (2 to 6 atoms): 5 to 6 s each on 16 vCPUs (AMD EPYC).", "r²SCAN+rVV10 relaxation of a slab in our DFT code, 3 runs (72 to 172 atoms): 52 to 1,234 s each on 16 vCPUs (AMD EPYC, Intel Xeon).", "r²SCAN+rVV10 single point of a slab in our DFT code, 3 runs (72 to 172 atoms): 49 to 755 s each on 16 vCPUs (AMD EPYC, Intel Xeon)."]}